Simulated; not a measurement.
{"property": "segregation of a dopant, solute or vacancy to a planar fault", "host": "BP", "host_structure": "zinc-blende", "fault": "coherent twin boundary on (1 1 1)", "guest": "interstitial H, at a charge of +1", "series": ["Interstitials at the coherent twin boundary on (1 1 1) in zinc-blende BP"], "definition": "A segregation energy is that of the cell with the guest at a site, less that with it at the reference, 8.0 Å from the fault's middle. A negative one means that the fault binds the guest. The twin is a rotated one, which keeps the crystal's polarity. The cell has a uniform background of opposite charge, and no free carriers. The record is for this charge alone, which needn't be the stable one. The fault is polar: in r²SCAN an electron's potential energy steps by −0.045 eV across it, as the height rises towards the cation face. So a positive guest lies 0.045 eV higher anywhere above the fault, until free carriers screen the step. Its energies are shifted to count from the crystal on the other side, with the repeated cell's own field taken out. Every method takes r²SCAN's step, so they agree more than they otherwise would.", "method": "r²SCAN, with plane waves and PAW, in a fixed periodic cell of 336 sites, in which the faults lie 18 Å apart and the guest 11.1 Å from its images. The learned potential PET-MAD, which knows no charge, relaxed 35 starts, in the empty spheres and bonds near the fault and far from it. r²SCAN relaxed every atom from 14 starts, among them the potential's lowest forms, shaken and without symmetry. The plane waves faded out smoothly about a cutoff of 510 eV, with Gaussian smearing of 0.01 eV, and energies are taken to zero width. The k-mesh was 2×2×1, shifted off Γ. The DFT code's search for lower electronic states ran on each final structure, and included magnetic ones. HSE06 and PBEsol repeated the main sites as single points on r²SCAN's structures, at 480 and 480 eV. The structures were scaled by 0.996 for PBEsol, which brings the pure host to that functional's own volume. There is no spin–orbit coupling, and no vibration or temperature. Neighbours are listed out to 2.40 Å, or to 1.22 times the nearest one's distance if that is more.", "known_errors": "No segregation energy has been checked against a measurement. Wider or longer cells moved ten guests' energies by 0.003 eV (3%) on average, and at most by 0.019. A search with about three times the starts, and harder shakes, changed one of 32 cases drawn at random by over 0.01 eV: an interstitial H, by 0.08. None of those guests had a lone pair.", "segregation_energy_on_the_lowest_site_found_in_the_fault's_own_layers_eV": {"r2SCAN": -0.073, "HSE06": -0.058, "PBEsol": -0.059}, "agreement": "The methods agree on the sign. They span 0.015, or 24% of their mean size.", "sites": [{"height_ang": -0.09, "segregation_energy_eV": {"r2SCAN": -0.073, "HSE06": -0.058, "PBEsol": -0.059}, "r2SCAN": {"neighbours_ang": "1 B at 1.301, 1 P at 1.468, 1 P at 2.279", "bader_charge_e": -0.56, "gap_on_a_mesh_that_misses_the_band_edges_eV": 0.76}}, {"height_ang": -0.89, "segregation_energy_eV": {"r2SCAN": 0.011}, "r2SCAN": {"neighbours_ang": "1 B at 1.284, 1 P at 1.475, 1 P at 2.231", "bader_charge_e": -0.57, "gap_on_a_mesh_that_misses_the_band_edges_eV": 0.62}}, {"height_ang": 1.35, "segregation_energy_eV": {"r2SCAN": 0.071}, "r2SCAN": {"neighbours_ang": "1 B at 1.301, 1 P at 1.463, 1 P at 2.257, 1 B at 2.387", "bader_charge_e": -0.57, "gap_on_a_mesh_that_misses_the_band_edges_eV": 0.5}}, {"height_ang": 2.54, "segregation_energy_eV": {"r2SCAN": 0.078}, "r2SCAN": {"neighbours_ang": "1 B at 1.284, 1 P at 1.477, 1 P at 2.183", "bader_charge_e": -0.57, "gap_on_a_mesh_that_misses_the_band_edges_eV": 0.73}}, {"height_ang": -2.72, "segregation_energy_eV": {"r2SCAN": 0.019}, "r2SCAN": {"neighbours_ang": "1 B at 1.296, 1 P at 1.462, 1 P at 2.226", "bader_charge_e": -0.58, "gap_on_a_mesh_that_misses_the_band_edges_eV": 0.83}}, {"height_ang": -3.5, "segregation_energy_eV": {"r2SCAN": 0.021}, "r2SCAN": {"neighbours_ang": "1 B at 1.289, 1 P at 1.470, 1 P at 2.199", "bader_charge_e": -0.57, "gap_on_a_mesh_that_misses_the_band_edges_eV": 0.66}}, {"height_ang": -4.2, "segregation_energy_eV": {"r2SCAN": 0.024}, "r2SCAN": {"neighbours_ang": "1 B at 1.291, 1 P at 1.466, 1 P at 2.224", "bader_charge_e": -0.58, "gap_on_a_mesh_that_misses_the_band_edges_eV": 0.62}}, {"height_ang": 4.38, "segregation_energy_eV": {"r2SCAN": 0.062}, "r2SCAN": {"neighbours_ang": "1 B at 1.288, 1 P at 1.471, 1 P at 2.203", "bader_charge_e": -0.57, "gap_on_a_mesh_that_misses_the_band_edges_eV": 0.64}}, {"height_ang": -6.12, "segregation_energy_eV": {"r2SCAN": 0.023}, "r2SCAN": {"neighbours_ang": "1 B at 1.289, 1 P at 1.471, 1 P at 2.199", "bader_charge_e": -0.57, "gap_on_a_mesh_that_misses_the_band_edges_eV": 0.64}}, {"height_ang": -6.83, "segregation_energy_eV": {"r2SCAN": 0.025}, "r2SCAN": {"neighbours_ang": "1 B at 1.291, 1 P at 1.465, 1 P at 2.229", "bader_charge_e": -0.58, "gap_on_a_mesh_that_misses_the_band_edges_eV": 0.6}}, {"height_ang": -7.96, "role": "the reference", "stands_at_eV": 0.0, "r2SCAN": {"neighbours_ang": "1 B at 1.292, 1 P at 1.466, 1 P at 2.230", "bader_charge_e": -0.57, "gap_on_a_mesh_that_misses_the_band_edges_eV": 0.66}}], "clean_fault_r2SCAN": {"energy_mJ_per_m2": 18.9, "expansion_along_the_normal_ang": 0.024, "volume_for_each_site_ang3": 11.68}, "perfect_crystal_r2SCAN": {"space_group": "F-43m (216)", "unstrained_cell_to_which_the_indices_refer": {"a_ang": 4.536, "b_ang": 4.536, "c_ang": 4.536, "alpha": 90.0, "beta": 90.0, "gamma": 90.0}, "bulk_modulus_at_fixed_shape_and_sites_GPa": 169, "unstrained_gap_eV": 1.41}, "structures_r2SCAN": {"about": "The atoms are those nearest the guest, in Å from it, with z along the fault's normal.", "cell_ang": [[9.623, -5.556, 0.0], [0.0, 11.112, 0.0], [0.0, 0.0, 36.715]], "at_a_height_of_-0.09_ang": ["H 0.000 0.000 0.000", "B -0.278 -0.162 -1.260", "P -0.275 -0.161 1.433", "P 1.369 0.789 -1.642", "B 1.365 0.786 1.822", "P -1.914 0.786 -1.612", "P -0.274 -2.053 -1.612", "B -1.910 0.785 1.786", "B -0.274 -2.049 1.786", "B 1.324 2.615 -0.909", "B 2.928 -0.163 -0.909", "P 1.325 2.617 1.090", "P 2.931 -0.164 1.090", "B -1.874 2.621 -0.907", "B 1.334 -2.936 -0.907", "P -1.873 2.624 1.087", "P 1.337 -2.937 1.087", "B -3.484 -0.165 -0.907", "B -1.883 -2.937 -0.907"], "at_the_reference": ["H 0.000 0.000 0.000", "B -0.337 -0.191 -1.232", "P -0.333 -0.189 1.415", "P 1.311 0.760 -1.636", "B 1.303 -1.135 1.799", "B -0.335 1.702 1.799", "P -0.333 -2.080 -1.597", "P -1.971 0.757 -1.597", "B -1.969 -1.133 1.755", "B 2.868 -0.194 -0.899", "B 1.262 2.586 -0.899", "P 2.870 -0.181 1.078", "P 1.275 2.582 1.078", "B 1.277 -2.960 -0.891", "B -1.928 2.591 -0.891", "P 1.266 -2.969 1.082", "P -1.942 2.586 1.082"]}, "run_times": ["r²SCAN relaxation of the perfect crystal, in the DFT code (2 atoms): 7 s on 8 vCPUs (AMD EPYC).", "r²SCAN relaxation of a fault, with single points of it and of the perfect crystal, in the DFT code, 2 runs (28 to 52 atoms): 36 to 223 s each on 16 vCPUs (AMD EPYC, Intel Xeon Platinum 8375C).", "a search of a guest's sites and forms on the learned potential PET-MAD (336 atoms): 380 s on 16 vCPUs (Intel Xeon).", "r²SCAN runs of the wide cell without a guest, in the DFT code, 2 runs (336 atoms): 40 to 110 s each on 16 vCPUs (Intel Xeon).", "r²SCAN relaxation and single point of a guest at one site, in the DFT code, 14 runs (337 atoms): 535 to 1,859 s each on 16 vCPUs (AMD EPYC, Intel Xeon).", "HSE06 single points on r²SCAN's structures, in the DFT code (337 atoms): 1,584 s on 32 vCPUs (Intel Xeon).", "PBEsol search for the perfect crystal's volume, in the DFT code (2 atoms): 4 s on 8 vCPUs (AMD EPYC).", "PBEsol single points on r²SCAN's structures, in the DFT code, 2 runs (337 atoms): 295 to 419 s each on 16 vCPUs (AMD EPYC, Intel Xeon)."]}